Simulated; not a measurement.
{"formula": "Mn3Ni2", "space_group": "P4/mmm", "property": "magnetic ground state among collinear orders", "method": {"name": "r²SCAN", "program": "dft", "known_error": "On metals of V to Ni other than oxides and halides in our tests, it told rightly whether a magnet has a net moment or is an antiferromagnet in 82 of 96, made strong magnets' net moments 14% too large on average, and gave moments to 13 of 22 that have no magnetic order."}, "notes": ["The moments are spins alone, and a site's is that within a sphere whose radius is about 0.4 of its atom's shortest bond.", "A label such as Mn1 counts that element's sites, in the structure's order.", "Moments that are too large can reverse the polarisation's sign, as they do in iron.", "In our tests r²SCAN made most magnetic metals' net moments too large, a few by over half. A weak moment can be several times too large, and even a large one may not be real.", "r²SCAN's large moments on Mn made several metals' volumes over 5% too large in our tests."], "caution": "Some of these results are doubtful; see the notes after them.", "structure": {"cell": {"a": 2.893, "c": 15.385}, "sites": [["Mn", "1a", 0, 0, 0], ["Mn", "1d", 0.5, 0.5, 0.5], ["Mn", "2g", 0, 0, 0.1921], ["Mn", "2g", 0, 0, 0.3863], ["Ni", "2h", 0.5, 0.5, 0.0957], ["Ni", "2h", 0.5, 0.5, 0.288]], "relaxed_in": "r²SCAN", "starting_structure": "a guess, made by putting other elements into another crystal's structure, and relaxing or resizing it with learned potentials"}, "values": {"magnetic_order": "ferrimagnetic", "kind_of_order_is_decided_in_this_method": true, "net_moment_μB_per_formula_unit": 9.54, "magnetisation_T": 1.73, "site_moments_μB": {"Mn1": 3.75, "Mn2": -3.78, "Mn3": 3.76, "Mn4": 3.76, "Ni1": 1.01, "Ni2": 0.98}, "spin_polarisation_at_fermi_level_percent": -7, "list_of_orders": [{"order": "the ground state's order (spins opposed in all of the Mn2–Mn4 pairs at 2.72 Å, none of the Mn1–Mn3 pairs at 2.94 Å and none of the Mn3–Mn4 pairs at 2.95 Å)", "energy_meV_per_magnetic_atom": -59}, {"order": "parallel spins", "energy_meV_per_magnetic_atom": 0}, {"order": "spins opposed in half of the Mn2–Mn4 pairs at 2.72 Å, none of the Mn1–Mn3 pairs at 2.94 Å and half of the Mn3–Mn4 pairs at 2.95 Å", "energy_meV_per_magnetic_atom": 0.5}]}, "ground_state": {"method": "r²SCAN", "program": "dft", "energy_above_hull_meV_per_atom": 0}, "notes_on_the_results": {"notes": ["By their coarse meshes of k-points, the list's energies can be several meV off.", "The polarisation is averaged over about 0.1 eV, and is negative since it favours the minority spin.", "Spins are parallel out to 2.54 Å, and opposed in all of the Mn2–Mn4 pairs at 2.69 Å and in none of the Mn1–Mn1 pairs at 2.89 Å.", "This is the lowest state found from 35 collinear starts. The list's distances and energies, per Mn or Ni atom, are from rougher runs with fewer k-points, on the structure relaxed from parallel spins. With the two compared states relaxed and with the full k-points, this state lies 60 meV per Mn or Ni atom below parallel spins. The list leaves out further states, from +3.2 up."]}}